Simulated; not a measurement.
{"material": "P31c Si₃N₄(10-10) on Fm-3m PbSe(111)", "family": "junctions of semiconductors and insulators", "design": {"substrate": "PbSe", "film": "Si3N4 P31c", "fit": 1}, "method": "One abrupt interface between two stoichiometric slabs in vacuum, at 0 K, with the film strained to the substrate. Indices are on the axes of each space group's standard setting. Each crystal was relaxed beforehand in r²SCAN+rVV10 in VASP. The learned potential PET-MAD ranked its faces and endings, and with D3 chose the arrangement, and but for magnetic metals and some other magnets set the film's thinning and inner displacements and each slab's far face, which DFT holds as they are. r²SCAN+rVV10 in our DFT code (PAW, 480 eV, dipole correction) relaxed up to 6 Å on each side of the interface, and the same atoms of each slab alone, for up to three pairs of endings. The values are those of the pair with the highest work of separation less the cost of its two cuts, which is the potential's less what the bare slabs gain in DFT. Band edges are those of the unstrained bulk crystals in HSE06, plus any spin–orbit shift, lined up by the atoms' potentials in each slab's middle, and followed to the interface along any field there. The spin–orbit shifts of PbSe are HSE06's own, on that build. They're how far the whole zone's edges move, against the mean potential, when the coupling is turned on.", "check_against_measurements": {"summary": "The valence offsets were compared with published measurements on 103 pairs, whatever face was measured, and the conduction offsets on 40, many of them derived from measured gaps. They were 0.91 and 0.93 eV off (root mean square). Half of the valence offsets were within 0.38 eV, but 19 missed by over 1 eV, and the worst by 3.9 eV. Sorted afterwards, those with a face that is said to be made neutral by a partly filled plane, or with a warning of a field, did no better than predicting no change, and those with a gap of over 6 eV were about 1.2 eV off. The work and the dipole are unchecked. About a fifth of the library was added after this comparison: most of its magnets, ordered alloys and semimetals, every crystal of over 24 atoms, and those with Pr, Nd or a noble gas.", "properties": {"valence offset": {"bar": "missed, with a mean error in a change of 0.92 eV, against a bar of 0.35 and 1.76 for predicting no change", "least_change_taken_as_resolved": "0.95 eV"}, "conduction offset": {"bar": "missed, with a mean error in a change of 0.70 eV, against a bar of 0.35 and 1.42 for predicting no change", "least_change_taken_as_resolved": "0.95 eV"}}}, "known_limit": "Our DFT code often warns that a k-mesh, which is shifted off Γ, lacks the crystal's symmetry. For 107 bulk crystals with that warning, the HSE06 gaps were within 0.1 eV of VASP's. Its effect on the slabs is untested.", "warnings": ["Only those faces of Si₃N₄ that have small cells were tried, so it may have one of lower energy.", "Nothing tests how far the two crystals would react in time, or whether this interface could be grown. Other faces, endings or oxygen contents can give very different values."], "caution": "Some of these results are doubtful; see the notes after them.", "substrate": {"formula": "PbSe", "space_group": "Fm-3m", "lattice_lengths_A": [6.145, 6.145, 6.145], "face": "(111)", "cells_in_the_ending": 2, "outer_planes_before_relaxing": "Pb, Se₂ at 1.8 Å", "on_the_relaxed_bare_face": "each element's outermost atom lies at a depth of 0.0 Å for Pb and 1.3 Å for Se", "hse06_gap_eV": 0.15, "r2scan_rvv10_gap_without_spin_orbit_coupling_eV": 0.57, "spin_orbit_coupling_included": true, "bare_ionisation_energy_eV": 4.07, "bare_electron_affinity_eV": 3.92}, "film": {"formula": "Si3N4", "space_group": "P31c", "lattice_lengths_A": [7.744, 7.744, 5.614], "face": "(10-10)", "cells_in_the_ending": 1, "outer_planes_before_relaxing": "Si, SiN at 0.7 Å, N₄ at 1.2 Å, Si at 1.7 Å (the cut goes through a plane of Si₂, and leaves it partly filled, with Si)", "on_the_relaxed_bare_face": "each element's outermost atom lies at a depth of 0.0 Å for Si and 0.1 Å for N", "note": "The lattice lengths are the unstrained crystal's, and the bare levels the strained film's.", "hse06_gap_eV": 6.14, "r2scan_rvv10_gap_without_spin_orbit_coupling_eV": 5.31, "spin_orbit_coupling_included": false, "bare_ionisation_energy_eV": 6.72, "bare_electron_affinity_eV": 0.58}, "fit": "3 cells of Si₃N₄(10-10) on 8 of PbSe(111), with [1-210] along [11-2], in 130.8 Å² and 364 atoms; the film is strained by +3.2% and −2.8% in the plane and +0.0% along its normal", "values": {"valence_offset_eV": -1.68, "conduction_offset_eV": 4.3, "work_of_separation_J_per_m2": 1.72, "shortest_distance_across_A": 2.2, "interface_dipole_eV": 0.96, "alignment": "straddling (type I), with the lower conduction edge in PbSe and the higher valence edge in PbSe"}, "standard_errors": {}, "definitions": {"valence_offset_eV": "The film's valence edge less the substrate's.", "conduction_offset_eV": "The film's conduction edge less the substrate's.", "work_of_separation_J_per_m2": "The energy to part the interface into two relaxed slabs, with the film still strained.", "shortest_distance_across_A": "The shortest distance between an atom of the substrate and one of the film.", "interface_dipole_eV": "How far joining raises the film's levels against the substrate's, from where a common vacuum level puts them."}, "search": ["the learned potential PET-MAD, with D3's dispersion, relaxed 32 placings of 2 pairs of endings, and has a work of separation of 1.77 J/m² for this one", "PbSe(111) is made neutral by a partly filled outer plane, and ends, before relaxing and in 2 cells of its face, in Pb, Se₂ at 1.8 Å", "Si₃N₄ ends, before relaxing and in one cell of its face, in Si, SiN at 0.7 Å, N₄ at 1.2 Å, Si at 1.7 Å (the cut goes through a plane of Si₂, and leaves it partly filled, with Si)"], "other_endings": [], "bonding": "shortest distance across 2.20 Å (N–Pb, the film's atom first); contacts within 1.17 times their covalent radii and 0.7 Å of both atoms' shortest: N–Pb 3.8 per nm² at 2.20–2.38 Å, Si–Se 3.8 per nm² at 2.27–2.33 Å", "structure": {"cell_A": [[-6.518, -3.763, 0.0], [8.69, -15.052, 0.0], [0.0, 0.0, 57.6]], "symbols": "Pb Se Se Pb Pb Se Se Pb Pb Se Se Pb Pb Se Se Pb Pb Se Se Pb Pb Se Se Pb Pb Se Se Pb Pb Se Se Pb Pb Se Se Pb Pb Se Se Pb Pb Se Se Pb Pb Se Se Pb Pb Se Se Pb Pb Se Se Pb Pb Se Se Pb Pb Se Se Pb Pb Se Se Pb Pb Se Se Pb Pb Se Se Pb Pb Se Se Pb Pb Se Se Pb Pb Se Se Pb Pb Se Se Pb Pb Se Se Pb Pb Se Se Pb Pb Se Se Pb Pb Se Se Pb Pb Se Se Pb Si Si N N N N N Si Si Si Si N N N N N N Si Si Si Si N N N N N Si Si Si Si N N N N N Si Si Si Si N N N N N N Si Si Si Si N N N N N Si Si Si Si N N N N N Si Si Si Si N N N N N N Si Si Si Si N N N N N Si Si Si Si N N N N N Si Si Si Si N N N N N N Si Si Si Si N N N N N Si Si Si Si N N N N N Si Si Si Si N N N N N N Si Si Si Si N N N N N Si Si Si Si N N N N N Si Si Si Si N N N N N N Si Si Si Si N N N N N Si Si Si Si N N N N N Si Si Si Si N N N N N N Si Si Si Si N N N N N Si Si Si Si N N N N N Si Si Si Si N N N N N N Si Si Si Si N N N N N Si Si Si Si N N N N N Si Si Si Si N N N N N N Si Si Si Si N N N N N Si Si", "substrate_atoms": 112, "positions_from_the_learned_potential_A": [[4.24, -12.61, 6.67], [2.24, -13.75, 8.17], [4.26, -10.09, 8.05], [6.51, -11.3, 9.99], [2.11, -11.32, 9.85], [4.4, -12.51, 11.74], [-0.05, -12.57, 11.67], [2.17, -13.8, 13.48], [4.35, -10.03, 13.48], [6.52, -11.29, 15.26], [2.17, -11.29, 15.26], [4.35, -12.54, 17.03], [-0.0, -12.54, 17.03], [2.17, -13.8, 18.81], [4.35, -10.03, 18.81], [6.52, -11.29, 20.58], [2.17, -11.29, 20.58], [4.35, -12.54, 22.35], [-0.0, -12.54, 22.35], [2.17, -13.8, 24.13], [4.35, -10.03, 24.13], [6.44, -11.29, 25.93], [2.16, -11.26, 25.99], [4.83, -12.3, 28.2], [-0.11, -12.36, 27.65], [0.52, -14.74, 29.61], [3.95, -9.8, 29.58], [1.62, -11.65, 30.93], [2.07, -8.84, 6.67], [0.06, -9.99, 8.17], [2.08, -6.32, 8.05], [4.33, -7.54, 9.99], [-0.06, -7.55, 9.85], [2.23, -8.75, 11.74], [-2.22, -8.81, 11.67], [-0.0, -10.03, 13.48], [2.17, -6.27, 13.48], [4.35, -7.53, 15.26], [-0.0, -7.53, 15.26], [2.17, -8.78, 17.03], [-2.17, -8.78, 17.03], [-0.0, -10.03, 18.81], [2.17, -6.27, 18.81], [4.35, -7.53, 20.58], [-0.0, -7.53, 20.58], [2.17, -8.78, 22.35], [-2.17, -8.78, 22.35], [-0.0, -10.03, 24.13], [2.17, -6.27, 24.13], [-2.16, -11.23, 25.9], [-0.05, -7.4, 25.92], [2.02, -8.78, 27.75], [-2.21, -8.74, 27.66], [-0.11, -9.91, 29.36], [2.53, -6.23, 29.72], [-0.11, -7.37, 31.15], [-0.1, -5.08, 6.67], [-2.11, -6.23, 8.17], [-0.09, -2.56, 8.05], [2.16, -3.78, 9.99], [-2.23, -3.79, 9.85], [0.05, -4.98, 11.74], [-4.4, -5.05, 11.67], [-2.17, -6.27, 13.48], [-0.0, -2.51, 13.48], [2.17, -3.76, 15.26], [-2.17, -3.76, 15.26], [-0.0, -5.02, 17.03], [-4.35, -5.02, 17.03], [-2.17, -6.27, 18.81], [-0.0, -2.51, 18.81], [2.17, -3.76, 20.58], [-2.17, -3.76, 20.58], [-0.0, -5.02, 22.35], [-4.35, -5.02, 22.35], [-2.17, -6.27, 24.13], [0.0, -2.51, 24.13], [2.17, -3.79, 25.79], [-2.08, -3.89, 25.86], [-0.05, -5.01, 27.63], [-4.33, -5.06, 27.64], [-2.08, -6.13, 29.43], [0.2, -2.13, 29.65], [-2.11, -3.77, 31.17], [-2.28, -1.32, 6.67], [4.41, -17.52, 8.17], [6.43, -13.85, 8.05], [-0.01, -0.01, 9.99], [4.29, -15.08, 9.85], [6.57, -16.27, 11.74], [2.12, -16.34, 11.67], [-4.35, -2.51, 13.48], [6.52, -13.8, 13.48], [-0.0, -0.0, 15.26], [4.35, -15.05, 15.26], [-2.17, -1.25, 17.03], [2.17, -16.31, 17.03], [-4.35, -2.51, 18.81], [6.52, -13.8, 18.81], [8.69, -15.05, 20.58], [4.35, -15.05, 20.58], [-2.17, -1.25, 22.35], [2.17, -16.31, 22.35], [-4.35, -2.51, 24.13], [6.52, -13.8, 24.13], [-6.48, -3.75, 25.86], [4.35, -15.07, 25.97], [-2.24, -1.39, 27.68], [2.28, -16.5, 27.67], [-4.3, -2.67, 29.23], [6.6, -14.41, 29.62], [3.73, -15.41, 31.01], [2.16, -3.92, 50.93], [-0.64, -2.05, 50.38], [-0.14, -0.47, 50.82], [0.76, -3.17, 50.49], [-2.16, -2.42, 50.71], [2.88, -17.0, 50.44], [-3.88, -4.27, 50.08], [-5.33, -3.56, 49.84], [-3.21, -5.64, 49.36], [0.82, -3.27, 48.67], [-2.62, -3.22, 49.33], [-1.91, -4.79, 48.65], [-0.55, -2.27, 48.53], [-5.78, -3.71, 48.19], [-4.27, -6.28, 48.17], [6.65, -14.94, 48.2], [-3.49, -2.28, 48.05], [-0.67, -5.56, 47.74], [-0.64, -0.78, 47.67], [-4.65, -3.12, 47.08], [-4.0, -6.11, 46.51], [3.22, -16.99, 46.09], [-3.98, -4.41, 46.12], [-0.61, -5.19, 46.01], [-0.72, -0.76, 45.94], [1.18, -3.0, 45.62], [0.91, -4.7, 45.36], [-1.59, -6.14, 44.95], [0.22, -1.75, 44.84], [-3.8, -4.08, 44.43], [-3.53, -2.38, 44.17], [-2.53, -5.16, 43.85], [-5.32, -4.56, 43.78], [6.49, -15.09, 43.67], [-0.76, -2.56, 43.65], [-2.22, -1.74, 43.23], [0.06, -3.78, 42.69], [-2.44, -5.21, 42.11], [-5.36, -4.95, 42.09], [1.3, -2.93, 41.85], [-3.84, -4.33, 41.55], [-2.49, -1.91, 41.54], [-1.04, -4.41, 41.54], [3.4, -16.87, 41.53], [-0.15, -0.42, 41.24], [-3.91, -7.46, 40.99], [-3.89, -2.7, 40.97], [-1.39, -1.27, 40.39], [-0.77, -4.25, 39.85], [6.49, -15.11, 39.43], [-0.75, -2.55, 39.42], [-3.87, -7.07, 39.3], [-3.98, -2.65, 39.23], [-2.08, -4.88, 38.92], [-2.35, -6.58, 38.65], [1.67, -4.26, 38.24], [-3.04, -3.63, 38.13], [-0.54, -2.19, 37.73], [-0.27, -0.49, 37.46], [0.69, -3.32, 37.14], [-2.06, -2.7, 37.05], [3.27, -16.97, 36.96], [-4.03, -4.45, 36.98], [-5.47, -3.61, 36.52], [-3.22, -5.64, 36.02], [0.77, -3.32, 35.4], [-2.12, -3.07, 35.34], [-2.04, -4.81, 35.04], [-0.61, -2.42, 34.81], [-5.75, -3.75, 34.83], [-4.35, -6.25, 34.92], [6.62, -15.0, 34.83], [-3.39, -2.33, 34.41], [-1.07, -5.78, 33.92], [-0.65, -0.77, 34.29], [-4.72, -3.08, 33.6], [-3.93, -6.05, 33.27], [3.23, -16.87, 32.78], [-4.31, -4.47, 32.54], [-0.57, -5.12, 32.38], [-0.64, -0.67, 32.5], [1.31, -2.98, 32.38], [0.95, -4.57, 32.76], [0.73, -1.46, 31.77], [5.05, -8.94, 50.93], [2.26, -7.07, 50.38], [2.76, -5.49, 50.82], [3.66, -8.19, 50.49], [0.74, -7.43, 50.71], [-2.91, -6.97, 50.44], [-0.98, -9.28, 50.08], [-2.44, -8.58, 49.84], [-0.31, -10.65, 49.36], [3.72, -8.29, 48.67], [0.28, -8.23, 49.33], [0.98, -9.8, 48.65], [2.35, -7.29, 48.53], [-2.88, -8.73, 48.19], [-1.38, -11.3, 48.17], [0.86, -4.9, 48.2], [-0.59, -7.29, 48.05], [2.22, -10.58, 47.74], [2.25, -5.8, 47.67], [-1.75, -8.14, 47.08], [-1.11, -11.13, 46.51], [-2.57, -6.96, 46.09], [-1.09, -9.42, 46.12], [2.29, -10.21, 46.01], [2.17, -5.78, 45.94], [4.07, -8.02, 45.62], [3.8, -9.72, 45.36], [1.31, -11.16, 44.95], [3.12, -6.77, 44.84], [-0.9, -9.09, 44.43], [-0.63, -7.39, 44.17], [0.36, -10.17, 43.85], [-2.42, -9.58, 43.78], [0.7, -5.06, 43.67], [2.14, -7.58, 43.65], [0.68, -6.76, 43.23], [2.95, -8.8, 42.69], [0.46, -10.23, 42.11], [-2.46, -9.97, 42.09], [4.2, -7.94, 41.85], [-0.94, -9.35, 41.55], [0.41, -6.92, 41.54], [1.86, -9.43, 41.54], [-2.39, -6.84, 41.53], [2.75, -5.43, 41.24], [-1.01, -12.48, 40.99], [-0.99, -7.72, 40.97], [1.5, -6.29, 40.39], [2.13, -9.27, 39.85], [0.69, -5.07, 39.43], [2.15, -7.57, 39.42], [-0.97, -12.09, 39.3], [-1.08, -7.66, 39.23], [0.82, -9.9, 38.92], [0.54, -11.6, 38.65], [4.57, -9.28, 38.24], [-0.14, -8.65, 38.13], [2.36, -7.21, 37.73], [2.63, -5.51, 37.46], [3.63, -8.3, 37.15], [0.83, -7.71, 37.06], [-2.53, -6.92, 36.97], [-1.1, -9.47, 36.96], [-2.55, -8.63, 36.58], [-0.29, -10.69, 35.96], [3.73, -8.38, 35.41], [0.8, -8.13, 35.37], [0.92, -9.84, 35.05], [2.32, -7.49, 34.9], [-2.86, -8.81, 34.94], [-1.42, -11.29, 34.83], [0.82, -4.87, 34.58], [-0.46, -7.4, 34.41], [2.23, -10.6, 34.12], [2.28, -5.87, 34.42], [-1.83, -8.21, 33.72], [-1.08, -11.13, 33.14], [-2.41, -6.74, 33.06], [-1.53, -9.47, 32.56], [2.39, -10.16, 32.45], [2.22, -5.74, 32.69], [4.11, -7.97, 32.19], [3.89, -9.65, 31.9], [3.52, -6.4, 31.78], [7.95, -13.96, 50.93], [5.15, -12.09, 50.38], [5.66, -10.51, 50.82], [6.55, -13.21, 50.49], [3.63, -12.45, 50.71], [-0.01, -11.98, 50.44], [1.92, -14.3, 50.08], [0.46, -13.59, 49.84], [2.59, -15.67, 49.36], [6.62, -13.3, 48.67], [3.18, -13.25, 49.33], [3.88, -14.82, 48.65], [5.24, -12.31, 48.53], [0.01, -13.75, 48.19], [1.52, -16.31, 48.17], [3.76, -9.92, 48.2], [2.3, -12.31, 48.05], [5.12, -15.6, 47.74], [5.15, -10.82, 47.67], [1.15, -13.16, 47.08], [1.79, -16.14, 46.51], [0.33, -11.98, 46.09], [1.81, -14.44, 46.12], [5.19, -15.23, 46.01], [5.07, -10.8, 45.94], [6.97, -13.04, 45.62], [6.7, -14.74, 45.36], [4.21, -16.18, 44.95], [6.01, -11.79, 44.84], [1.99, -14.11, 44.43], [2.26, -12.41, 44.17], [3.26, -15.19, 43.85], [0.48, -14.6, 43.78], [3.6, -10.08, 43.67], [5.04, -12.6, 43.65], [3.58, -11.78, 43.23], [5.85, -13.82, 42.69], [3.35, -15.24, 42.11], [0.44, -14.99, 42.09], [7.09, -12.96, 41.85], [1.95, -14.36, 41.55], [3.31, -11.94, 41.54], [4.75, -14.45, 41.54], [0.51, -11.85, 41.53], [5.64, -10.45, 41.24], [1.89, -17.5, 40.99], [1.91, -12.74, 40.97], [4.4, -11.31, 40.39], [5.02, -14.28, 39.85], [3.59, -10.09, 39.43], [5.05, -12.58, 39.42], [1.93, -17.11, 39.3], [1.81, -12.68, 39.23], [3.71, -14.92, 38.92], [3.44, -16.62, 38.65], [7.46, -14.3, 38.24], [2.76, -13.67, 38.13], [5.25, -12.23, 37.73], [5.52, -10.53, 37.46], [6.5, -13.32, 37.16], [3.73, -12.73, 37.06], [0.35, -11.95, 36.96], [1.78, -14.48, 36.96], [0.32, -13.66, 36.54], [2.61, -15.69, 36.0], [6.59, -13.38, 35.42], [3.69, -13.1, 35.36], [3.81, -14.84, 35.07], [5.21, -12.46, 34.84], [0.02, -13.79, 34.88], [1.48, -16.33, 34.92], [3.73, -9.98, 34.79], [2.41, -12.34, 34.46], [5.12, -15.62, 34.15], [5.16, -10.83, 34.29], [1.09, -13.15, 33.7], [1.81, -16.15, 33.26], [0.34, -11.93, 32.79], [1.51, -14.5, 32.68], [5.31, -15.16, 32.51], [5.17, -10.7, 32.51], [7.02, -12.96, 32.29], [6.78, -14.61, 31.92], [0.1, -15.11, 31.8]], "relaxed_positions_A": [[4.24, -12.61, 6.67], [2.24, -13.75, 8.17], [4.26, -10.09, 8.05], [6.51, -11.3, 9.99], [2.11, -11.32, 9.85], [4.4, -12.51, 11.74], [-0.05, -12.57, 11.67], [2.17, -13.8, 13.48], [4.35, -10.03, 13.48], [6.52, -11.29, 15.26], [2.17, -11.29, 15.26], [4.35, -12.54, 17.03], [0.0, -12.54, 17.03], [2.17, -13.8, 18.81], [4.35, -10.03, 18.81], [6.52, -11.29, 20.58], [2.17, -11.29, 20.58], [4.35, -12.54, 22.35], [0.0, -12.54, 22.35], [2.17, -13.8, 24.13], [4.35, -10.03, 24.13], [6.46, -11.28, 25.92], [2.18, -11.27, 26.0], [4.86, -12.28, 28.21], [-0.11, -12.34, 27.62], [0.55, -14.72, 29.59], [3.94, -9.81, 29.56], [1.61, -11.65, 30.89], [2.07, -8.84, 6.67], [0.06, -9.99, 8.17], [2.08, -6.32, 8.05], [4.33, -7.54, 9.99], [-0.06, -7.55, 9.85], [2.23, -8.75, 11.74], [-2.22, -8.81, 11.67], [0.0, -10.03, 13.48], [2.17, -6.27, 13.48], [4.35, -7.53, 15.26], [0.0, -7.53, 15.26], [2.17, -8.78, 17.03], [-2.17, -8.78, 17.03], [0.0, -10.03, 18.81], [2.17, -6.27, 18.81], [4.35, -7.53, 20.58], [0.0, -7.53, 20.58], [2.17, -8.78, 22.35], [-2.17, -8.78, 22.35], [0.0, -10.03, 24.13], [2.17, -6.27, 24.13], [-2.16, -11.24, 25.88], [-0.05, -7.41, 25.91], [2.02, -8.78, 27.72], [-2.22, -8.73, 27.64], [-0.13, -9.9, 29.34], [2.51, -6.22, 29.7], [-0.08, -7.35, 31.13], [-0.1, -5.08, 6.67], [-2.11, -6.23, 8.17], [-0.09, -2.56, 8.05], [2.16, -3.78, 9.99], [-2.23, -3.79, 9.85], [0.05, -4.98, 11.74], [-4.4, -5.05, 11.67], [-2.17, -6.27, 13.48], [0.0, -2.51, 13.48], [2.17, -3.76, 15.26], [-2.17, -3.76, 15.26], [0.0, -5.02, 17.03], [-4.35, -5.02, 17.03], [-2.17, -6.27, 18.81], [0.0, -2.51, 18.81], [2.17, -3.76, 20.58], [-2.17, -3.76, 20.58], [0.0, -5.02, 22.35], [-4.35, -5.02, 22.35], [-2.17, -6.27, 24.13], [0.0, -2.51, 24.13], [2.16, -3.8, 25.8], [-2.09, -3.88, 25.86], [-0.06, -5.03, 27.6], [-4.34, -5.07, 27.62], [-2.09, -6.15, 29.42], [0.19, -2.15, 29.63], [-2.1, -3.79, 31.15], [-2.28, -1.32, 6.67], [4.41, -17.52, 8.17], [6.43, -13.85, 8.05], [-0.01, -0.01, 9.99], [4.29, -15.08, 9.85], [6.57, -16.27, 11.74], [2.12, -16.34, 11.67], [-4.35, -2.51, 13.48], [6.52, -13.8, 13.48], [0.0, 0.0, 15.26], [4.35, -15.05, 15.26], [-2.17, -1.25, 17.03], [2.17, -16.31, 17.03], [-4.35, -2.51, 18.81], [6.52, -13.8, 18.81], [8.69, -15.05, 20.58], [4.35, -15.05, 20.58], [-2.17, -1.25, 22.35], [2.17, -16.31, 22.35], [-4.35, -2.51, 24.13], [6.52, -13.8, 24.13], [-6.49, -3.77, 25.85], [4.34, -15.06, 25.98], [-2.27, -1.4, 27.68], [2.28, -16.52, 27.64], [-4.33, -2.68, 29.25], [6.58, -14.41, 29.6], [3.74, -15.4, 30.98], [2.16, -3.92, 50.94], [-0.63, -2.05, 50.39], [-0.13, -0.47, 50.83], [0.77, -3.17, 50.5], [-2.15, -2.41, 50.72], [2.89, -17.0, 50.45], [-3.87, -4.26, 50.09], [-5.33, -3.56, 49.85], [-3.2, -5.63, 49.37], [0.83, -3.27, 48.68], [-2.61, -3.22, 49.34], [-1.91, -4.78, 48.66], [-0.54, -2.27, 48.54], [-5.77, -3.71, 48.2], [-4.27, -6.28, 48.18], [6.66, -14.93, 48.21], [-3.49, -2.27, 48.06], [-0.67, -5.56, 47.75], [-0.64, -0.78, 47.68], [-4.64, -3.12, 47.09], [-4.0, -6.11, 46.52], [3.23, -16.99, 46.1], [-3.98, -4.41, 46.13], [-0.6, -5.19, 46.02], [-0.72, -0.76, 45.95], [1.18, -3.0, 45.63], [0.91, -4.7, 45.37], [-1.58, -6.14, 44.96], [0.23, -1.75, 44.85], [-3.79, -4.07, 44.44], [-3.52, -2.37, 44.18], [-2.53, -5.16, 43.86], [-5.31, -4.56, 43.79], [6.5, -15.09, 43.68], [-0.75, -2.56, 43.66], [-2.21, -1.74, 43.24], [0.06, -3.78, 42.7], [-2.43, -5.21, 42.12], [-5.35, -4.95, 42.1], [1.31, -2.92, 41.86], [-3.83, -4.33, 41.56], [-2.48, -1.9, 41.55], [-1.03, -4.41, 41.55], [3.41, -16.87, 41.54], [-0.14, -0.41, 41.25], [-3.9, -7.46, 41.0], [-3.88, -2.7, 40.98], [-1.39, -1.27, 40.4], [-0.76, -4.25, 39.86], [6.49, -15.11, 39.44], [-0.74, -2.55, 39.43], [-3.86, -7.07, 39.31], [-3.98, -2.64, 39.24], [-2.08, -4.88, 38.93], [-2.35, -6.58, 38.66], [1.68, -4.26, 38.25], [-3.03, -3.63, 38.14], [-0.54, -2.19, 37.74], [-0.27, -0.49, 37.47], [0.7, -3.32, 37.14], [-2.04, -2.71, 37.05], [3.27, -16.96, 36.97], [-4.02, -4.44, 36.98], [-5.47, -3.6, 36.53], [-3.21, -5.64, 36.02], [0.77, -3.31, 35.4], [-2.11, -3.06, 35.35], [-2.04, -4.8, 35.04], [-0.6, -2.42, 34.82], [-5.74, -3.75, 34.84], [-4.34, -6.25, 34.92], [6.62, -15.0, 34.82], [-3.38, -2.32, 34.42], [-1.07, -5.78, 33.92], [-0.65, -0.76, 34.28], [-4.72, -3.08, 33.6], [-3.92, -6.04, 33.27], [3.24, -16.85, 32.79], [-4.32, -4.46, 32.54], [-0.57, -5.13, 32.38], [-0.63, -0.67, 32.5], [1.31, -2.99, 32.37], [0.95, -4.57, 32.75], [0.73, -1.46, 31.76], [5.06, -8.94, 50.94], [2.26, -7.07, 50.39], [2.77, -5.49, 50.83], [3.66, -8.19, 50.5], [0.74, -7.43, 50.72], [-2.91, -6.96, 50.45], [-0.97, -9.28, 50.09], [-2.43, -8.57, 49.85], [-0.3, -10.65, 49.37], [3.72, -8.28, 48.68], [0.29, -8.23, 49.34], [0.99, -9.8, 48.66], [2.35, -7.29, 48.54], [-2.88, -8.73, 48.2], [-1.37, -11.29, 48.18], [0.86, -4.9, 48.21], [-0.59, -7.29, 48.06], [2.23, -10.58, 47.75], [2.26, -5.8, 47.68], [-1.75, -8.14, 47.09], [-1.1, -11.12, 46.52], [-2.56, -6.96, 46.1], [-1.08, -9.42, 46.13], [2.29, -10.21, 46.02], [2.18, -5.78, 45.95], [4.08, -8.02, 45.63], [3.81, -9.72, 45.37], [1.31, -11.16, 44.96], [3.12, -6.77, 44.85], [-0.9, -9.09, 44.44], [-0.63, -7.39, 44.18], [0.37, -10.17, 43.86], [-2.41, -9.58, 43.79], [0.71, -5.06, 43.68], [2.15, -7.58, 43.66], [0.68, -6.76, 43.24], [2.96, -8.8, 42.7], [0.46, -10.23, 42.12], [-2.45, -9.97, 42.1], [4.2, -7.94, 41.86], [-0.94, -9.34, 41.56], [0.41, -6.92, 41.55], [1.86, -9.43, 41.55], [-2.38, -6.83, 41.54], [2.75, -5.43, 41.25], [-1.0, -12.48, 41.0], [-0.98, -7.72, 40.98], [1.51, -6.29, 40.4], [2.13, -9.27, 39.86], [0.7, -5.07, 39.44], [2.16, -7.57, 39.43], [-0.96, -12.09, 39.31], [-1.08, -7.66, 39.24], [0.82, -9.9, 38.93], [0.55, -11.6, 38.66], [4.57, -9.28, 38.25], [-0.14, -8.65, 38.14], [2.36, -7.21, 37.74], [2.63, -5.51, 37.47], [3.63, -8.3, 37.16], [0.84, -7.71, 37.07], [-2.53, -6.92, 36.98], [-1.09, -9.47, 36.96], [-2.55, -8.63, 36.59], [-0.29, -10.69, 35.97], [3.73, -8.38, 35.42], [0.8, -8.13, 35.38], [0.92, -9.84, 35.05], [2.32, -7.49, 34.9], [-2.86, -8.81, 34.94], [-1.42, -11.29, 34.83], [0.82, -4.87, 34.57], [-0.46, -7.4, 34.42], [2.23, -10.61, 34.12], [2.28, -5.87, 34.42], [-1.83, -8.21, 33.71], [-1.09, -11.13, 33.13], [-2.41, -6.73, 33.07], [-1.54, -9.47, 32.56], [2.4, -10.19, 32.44], [2.23, -5.74, 32.69], [4.11, -7.98, 32.17], [3.89, -9.66, 31.88], [3.52, -6.41, 31.77], [7.96, -13.96, 50.94], [5.16, -12.09, 50.39], [5.66, -10.5, 50.83], [6.56, -13.21, 50.5], [3.64, -12.45, 50.72], [-0.01, -11.98, 50.45], [1.92, -14.3, 50.09], [0.47, -13.59, 49.85], [2.59, -15.67, 49.37], [6.62, -13.3, 48.68], [3.18, -13.25, 49.34], [3.89, -14.82, 48.66], [5.25, -12.31, 48.54], [0.02, -13.75, 48.2], [1.53, -16.31, 48.18], [3.76, -9.92, 48.21], [2.31, -12.31, 48.06], [5.13, -15.59, 47.75], [5.16, -10.82, 47.68], [1.15, -13.15, 47.09], [1.79, -16.14, 46.52], [0.33, -11.98, 46.1], [1.82, -14.44, 46.13], [5.19, -15.23, 46.02], [5.08, -10.8, 45.95], [6.98, -13.03, 45.63], [6.71, -14.73, 45.37], [4.21, -16.18, 44.96], [6.02, -11.79, 44.85], [2.0, -14.11, 44.44], [2.27, -12.41, 44.18], [3.27, -15.19, 43.86], [0.48, -14.6, 43.79], [3.6, -10.07, 43.68], [5.04, -12.6, 43.66], [3.58, -11.77, 43.24], [5.86, -13.81, 42.7], [3.36, -15.24, 42.12], [0.44, -14.99, 42.1], [7.1, -12.96, 41.86], [1.96, -14.36, 41.56], [3.31, -11.94, 41.55], [4.76, -14.44, 41.55], [0.51, -11.85, 41.54], [5.65, -10.45, 41.25], [1.89, -17.49, 41.0], [1.91, -12.74, 40.98], [4.41, -11.31, 40.4], [5.03, -14.28, 39.86], [3.59, -10.09, 39.44], [5.05, -12.58, 39.43], [1.93, -17.11, 39.31], [1.82, -12.68, 39.24], [3.72, -14.91, 38.93], [3.45, -16.62, 38.66], [7.47, -14.29, 38.25], [2.76, -13.67, 38.14], [5.26, -12.23, 37.74], [5.53, -10.53, 37.47], [6.51, -13.32, 37.16], [3.75, -12.73, 37.07], [0.35, -11.95, 36.97], [1.79, -14.48, 36.97], [0.33, -13.65, 36.55], [2.61, -15.68, 36.0], [6.59, -13.37, 35.42], [3.7, -13.1, 35.36], [3.81, -14.84, 35.07], [5.21, -12.46, 34.84], [0.03, -13.79, 34.88], [1.48, -16.33, 34.91], [3.73, -9.98, 34.78], [2.41, -12.34, 34.47], [5.12, -15.62, 34.14], [5.16, -10.83, 34.28], [1.09, -13.14, 33.7], [1.82, -16.14, 33.26], [0.34, -11.92, 32.79], [1.51, -14.49, 32.68], [5.32, -15.16, 32.5], [5.18, -10.7, 32.5], [7.04, -12.96, 32.27], [6.78, -14.61, 31.9], [0.11, -15.11, 31.79]], "largest_force_eV_per_A": 0.064}, "notes_on_the_results": {"warnings": ["PbSe's bare levels, and so the dipole, are those of its partly filled plane, and may be far from a real surface's. So may the line-up, where the crystals hardly bond.", "Spin–orbit coupling may close or invert PbSe's gap, so its edges may be out by a few tenths of an eV.", "Alone, the slab of Si₃N₄ has states deep in its gap, as a face that isn't fully reconstructed does. Its bare levels, the dipole and the work may therefore be far from a real surface's, and so may the line-up where the crystals hardly bond.", "The joined cell has rearranged, moving an atom of Se in PbSe by 1.9 Å, and another search could end elsewhere.", "The comparison with measurements had no search of the whole zone, and took every spin–orbit shift from r²SCAN, so it doesn't test how the edges of PbSe are found here."]}, "run_times": ["structure search with the learned potential PET-MAD and D3 (364 atoms): 1,716 s on 16 vCPUs (AMD EPYC).", "r²SCAN+rVV10 potentials and edges of a bulk crystal in our DFT code, 2 runs (2 to 28 atoms): 4 to 8 s each on 16 vCPUs (AMD EPYC).", "HSE06 band edges of a bulk crystal in our DFT code, 2 runs (2 to 28 atoms): 6 to 12 s each on 16 vCPUs (AMD EPYC).", "r²SCAN+rVV10 relaxation of a slab in our DFT code, 3 runs (112 to 364 atoms): 176 to 1,899 s each on 16 vCPUs (AMD EPYC).", "r²SCAN+rVV10 single point of a slab in our DFT code (364 atoms): 763 s on 60 vCPUs (Intel Xeon).", "r²SCAN+rVV10 single point of a slab in our DFT code, 2 runs (112 to 252 atoms): 130 to 263 s each on 16 vCPUs (AMD EPYC, Intel Xeon).", "HSE06 band edges of PbSe, at listed points and over the zone, in our DFT code (2 atoms): 9 s on 16 vCPUs (Intel Xeon).", "HSE06 band edges of PbSe over the zone, without and with spin–orbit coupling, each started from r²SCAN, in our DFT code (2 atoms): 41 s on 16 vCPUs (Intel Xeon).", "HSE06 band edges of Si₃N₄, at listed points and over the zone, in our DFT code (28 atoms): 23 s on 16 vCPUs (AMD EPYC)."]}